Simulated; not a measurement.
{"formula": "SrIr2Zn3", "space_group": "P6/mmm", "property": "plasma frequency and Fermi velocity", "method": {"name": "r²SCAN", "program": "The DFT code and BoltzTraP2 26.3.1", "known_error": "In our tests on 28 metals, its plasma frequencies missed the measured ones by 13% in the median and were mostly too high, most of all in the magnets Fe and FeSn, at 1.7 and 2.6 times the measured."}, "notes": ["BoltzTraP2 interpolated the bands from 2400 irreducible k-points. The sums over the Fermi surface are at 300 K, without spin–orbit coupling. The plasma frequency is Drude's, unscreened. All electrons are taken to have one mean free path λ, which isn't calculated. Correlations that make electrons heavier are left out."], "values": {"plasma_frequency_eV": 4.29, "rms_fermi_velocity_1e5_m_per_s": 5.64, "resistivity_times_mean_free_path_1e-16_ohm_m2": 17.2, "lowest_plasma_frequency_eV": 2.5, "highest_plasma_frequency_eV": 6.54, "resistivity_times_mean_free_path_along_best_axis_1e-16_ohm_m2": 8.73, "resistivity_times_mean_free_path_along_worst_axis_1e-16_ohm_m2": 33.4}, "structure": {"cell": {"a": 9.469, "c": 4.128}, "sites": [["Sr", "1a", 0, 0, 0], ["Sr", "2d", "1/3", "2/3", 0.5], ["Ir", "6l", 0.1811, 0.3622, 0], ["Zn", "3f", 0.5, 0, 0], ["Zn", "6k", 0.2941, 0, 0.5]], "relaxed_in": "r²SCAN", "starting_structure": "a guess, made by putting other elements into another crystal's structure, and relaxing or resizing it with learned potentials"}, "ground_state": {"method": "r²SCAN", "program": "dft", "energy_above_hull_meV_per_atom": 0, "magnetic_order": "none"}, "notes_on_the_results": {"notes": ["The plasma frequency is 2.50 eV in the ab plane and 6.54 along c, with a root mean square of 4.29. On their own k-mesh, these sums have 0.39 states per eV and atom at the Fermi level.", "The resistivity times λ is 33.4 × 10⁻¹⁶ Ω m² in the ab plane and 8.73 along c, with a harmonic mean of 17.2.", "The remaining notes are on the crystal's structure and ground state.", "An estimate puts this formula's other structure higher. It rests on a stored DFT result in the DFT code's r²SCAN+rVV10, shifted by a fit to the scale of the DFT code's r²SCAN. Only the shift depends on a structure that a learned potential relaxed."]}, "run_times": {"this_property": ["r²SCAN single point with band energies, 13 runs (18 atoms, 250 k-points): from 6 s (bands at 30 k-points) to 1.9 min (bands at 966 k-points) on 16 vCPUs, summing to 12 min.", "BoltzTraP2, band interpolation and Boltzmann transport, 6 runs (18 atoms): from 4 s (8 bands, 30 irreducible k-points) to 59 s (9 bands, 2,400 irreducible k-points) on 4 vCPUs (Intel Xeon), summing to 93 s.", "Together these used 3.2 vCPU-hours."]}}